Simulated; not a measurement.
{"property": "local vibrational modes of a defect", "host": "bixbyite In₂O₃", "formula": "In2O3", "defect": "Ge on a site of In paired with N on a site of O", "symbol": "Ge_In–N_O", "charge": "0", "space_group_of_the_host": "Ia-3", "series": ["Local modes of N on a site of O paired with another defect, in bixbyite In₂O₃", "Local modes of Ge_In–N_O in bixbyite In₂O₃, by charge", "Local modes of Ge_In–N_O(0) across hosts"], "method": "Every value is calculated by DFT, and not measured, in the plane-wave PAW program VASP 6.6.1, and is in the meta-GGA r²SCAN unless it's under another method's name. The cell has 80 sites, on the lattice of r²SCAN in our DFT code, with one mean-value k-point, a cutoff of 500 eV and the PAW files Ge_d, In_d, N_GW_new and O_GW_new. Each run began with a rough one in PBEsol. The form and spin that it starts from were the lowest at this charge in HSE06, in a search of many sites, shapes and spins in our DFT code, on an earlier build, in which this charge is stable for some Fermi levels. That leaves out states whose carrier spreads into the host's bands. Such a search misses a lower form in about 4% of cases. r²SCAN relaxed that start, and moved the light atom (N#1) by ±0.02 Å along three axes. The other force constants began as the perfect supercell's in r²SCAN, with guessed springs for new bonds. Those that a local mode needs were then calculated, by further moves along it, until at least 95% of it lay along calculated moves. That analysis is by our own code. To compare methods, the screened hybrid HSE06 and the GGAs PBEsol and RPBE were each set to relax the defect in that cell, and to move it there along the highest of those modes, up to three (only the highest of a degenerate set), allowing for a small change in their shape. All keep that one lattice. Each method's own would change its values. There is no dispersion term, spin–orbit coupling, temperature or zero-point expansion of the lattice.", "lab_check": "For modes of heavier atoms, r²SCAN passed a check against 45 measured lines in semiconductors, with none in an oxide. It found no mode for one. Its harmonic values of the rest were 2.0% off on average and 9% at worst, and its changes between defects in one host were 8% off, with the right sign in 269 of the 270 that were over 3%. HSE06 was about 2% off, and PBEsol and RPBE 3 to 4% too low. Over both H and heavier atoms, 45 isotope shifts were 4.6% off. Most of the measured lines were read in abstracts, reviews and tables, and no mode in a gap of the host's bands was among them.", "known_error": "In 95 defects in oxides, nitrides and other crystals with wide gaps, a cell of about twice this size changed local modes by 0.5% on average and 2.6% at most, but for one that relaxed otherwise. A 2×2×2 k-mesh changed those of about 120 defects by 0.2% on average and 3% at most. Harder PAW files at 950 eV changed 115 defects' modes by 0.5% on average and 7% at most. Moving every atom changed three defects' by at most 0.2%. A mode near a band's edge can count as local in one cell and not in another, and one can be missed if it's weakly localised, above all in a gap, or if it lies mostly on a displaced neighbour. Under 1,000 cm⁻¹ HSE06's values, which come from its forces, are now and then rough. ", "definitions": "A local mode here lies outside the perfect crystal's phonon bands (over 1% above their top, or in a gap and 2.5% clear of them), and has at least 30% of its kinetic energy on the light atoms and their neighbours. The defect's other atoms may have modes of their own, which are given apart, and only where they were calculated and lie over 2% above the bands. The point group is that of the atoms within about 3 Å of the defect, to 0.05 Å. Modes that it makes degenerate are given as one, at their mean, since the cell's shape and its k-points can split them, and can lower the point group too. Wavenumbers are harmonic unless they're called anharmonic, and are for each element's commonest isotope. Whether a mode shows in infrared absorption or Raman scattering isn't calculated. A light atom's force constants and own wavenumbers are with every other atom held, along its three principal axes, and aren't lines of a spectrum. Its quartiles are those of the wavenumbers among which its kinetic energy along that axis is shared once all atoms move. Inside the host's bands these are rough, since they rest mostly on the perfect crystal's force constants, and are no sharp lines. A small v is a vacancy.", "notes": ["The perfect host's force constants were calculated with the PAW file In_d_GW in place of In_d."], "structure_in_r²SCAN": {"shape": "One Ge lies on a 6-fold site of In, with 1 N at 1.92 Å and 5 O at 1.99 to 2.01 Å. One N lies on a 4-fold site of O, with 1 Ge at 1.92 Å, 3 In at 2.15 to 2.20 Å and 2 O at 2.68 to 2.70 Å. Those two atoms are 1.92 Å apart.", "point_group": "C1", "atoms_Å": {"N#1": "0.000 0.000 0.000", "Ge#2": "-0.816 1.234 1.225", "In#3": "-0.847 -1.212 -1.562", "In#4": "1.628 -0.865 1.189", "In#5": "1.300 1.268 -1.234", "O#6": "0.435 2.598 0.505"}, "largest_force_left_eV/Å": 0.005}, "electrons_in_r²SCAN": {"net_spin_μB": 0, "least_gap_within_one_spin_at_the_k_point_eV": 1.85, "energies_of_other_net_spins_above_it_unrelaxed_eV": {"2 μB": 1.99}}, "top_of_the_host's_phonon_bands_in_r²SCAN": "628 cm⁻¹, from the force constants of a perfect cell of 160 sites. Those lack the long-range field of the longest longitudinal optical waves, which may lie higher, or in a gap. Without that field a gap among the optical bands can also close, and a mode in it then isn't listed.", "local_modes": [{"r²SCAN_wavenumber_cm⁻¹": 707, "degeneracy": 1, "lies": "13% above the host's phonon bands", "shares_of_its_kinetic_energy": {"N#1": 0.8, "O#6": 0.06}, "moves_for_a_longest_of_1": {"N#1": "-0.05 -0.60 -0.80", "Ge#2": "-0.02 0.04 0.04", "O#6": "0.11 0.23 0.01"}, "changes_of_bonds_with_those_moves": {"N#1–Ge#2": 0.94, "N#1–In#3": -0.97, "N#1–In#4": 0.23, "N#1–O#6": 0.99}, "direction_of_N#1's_move": "8° from a ⟨110⟩ direction", "isotopes_in_r²SCAN": [{"change": "¹⁵N in place of ¹⁴N at N#1", "wavenumber_cm⁻¹": 688, "shift_cm⁻¹": -18.7}], "by_method_cm⁻¹": {"r²SCAN": 707, "HSE06": 713, "PBEsol": 680, "RPBE": 702}, "methods'_range_as_%_of_their_mean": 4.6}], "light_atoms_in_r²SCAN": [{"atom": "N#1", "neighbours_Å": {"Ge#2": 1.921, "In#3": 2.151, "In#4": 2.194, "In#5": 2.196, "O#6": 2.682}, "principal_axes": [{"axis": "-0.07 -0.59 -0.81", "force_constant_eV/Å²": 22.7, "own_wavenumber_cm⁻¹": 663, "quartiles_cm⁻¹": [710, 710, 710]}, {"axis": "-0.99 0.13 -0.01", "force_constant_eV/Å²": 14.5, "own_wavenumber_cm⁻¹": 531, "quartiles_cm⁻¹": [490, 570, 590]}, {"axis": "-0.11 -0.80 0.59", "force_constant_eV/Å²": 12.7, "own_wavenumber_cm⁻¹": 497, "quartiles_cm⁻¹": [440, 480, 560]}]}], "bonds_by_method_Å": {"N#1–Ge#2": {"r²SCAN": 1.921, "HSE06": 1.92, "PBEsol": 1.925, "RPBE": 1.921}}, "host_crystal": {"primitive_cell_Å": ["5.0785 5.0785 5.0785", "5.0785 -5.0785 -5.0785", "-5.0785 5.0785 -5.0785"], "supercell_matrices": {"80 sites": [[1, 0, 1], [0, 1, 1], [-1, -1, 0]]}}, "run_times": ["r²SCAN relaxation, force constants and local modes, in VASP, in the small cell (80 atoms): 2,521 s on 16 vCPUs (AMD EPYC).", "HSE06 relaxation and displacements, in VASP, in the small cell (80 atoms): 2,611 s on 32 vCPUs (Intel Xeon).", "PBEsol relaxation and displacements, in VASP, in the small cell (80 atoms): 314 s on 16 vCPUs (AMD EPYC).", "RPBE relaxation and displacements, in VASP, in the small cell (80 atoms): 650 s on 16 vCPUs (AMD EPYC).", "r²SCAN single point at another spin, in VASP, in the small cell (80 atoms): 178 s on 16 vCPUs (AMD EPYC)."]}